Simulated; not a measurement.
{"material": "I4/mmm WSi₂(001) on Pbca PdSe₂(001)", "family": "metals on semiconductors and insulators", "design": {"substrate": "PdSe2", "film": "WSi2", "fit": 1}, "method": "One abrupt interface between two stoichiometric slabs in vacuum, at 0 K, with the film strained to the substrate. Indices are on the axes of each space group's standard setting. Each crystal was relaxed beforehand in r²SCAN+rVV10 in VASP. The learned potential PET-MAD ranked its faces and endings, and with D3 chose the arrangement, and but for magnetic metals and some other magnets set the film's thinning and inner displacements and each slab's far face, which DFT holds as they are. r²SCAN+rVV10 in our DFT code (PAW, 480 eV, dipole correction) relaxed up to 6 Å on each side of the interface, and the same atoms of each slab alone, for up to three pairs of endings. The values are those of the pair with the highest work of separation less the cost of its two cuts, which is the potential's less what the bare slabs gain in DFT. Band edges are those of the unstrained bulk crystals in HSE06, plus any spin–orbit shift, lined up by the atoms' potentials in each slab's middle, and followed to the interface along any field there. The spin–orbit shifts of PdSe₂ are HSE06's own, on that build. They're how far the whole zone's edges move, against the mean potential, when the coupling is turned on.", "check_against_measurements": {"summary": "The barriers were compared with published measurements on 249 pairs, whatever face was measured and with a pair's two barriers related by its measured gap, and were 0.45 eV off for electrons and 0.53 for holes (root mean square), with the largest misses on wide gaps. Their differences between two substrates under one metal beat predicting none, though for electrons only narrowly without the gaps of over 5 eV, but those between two metals on one substrate didn't: they were 0.44 eV off against 0.38, though 70% of those measured at 0.2 eV or more had the right sign. The works were compared with those of 62 pairs, mostly from liquid drops on ceramics or glass and then raised by 28% (the median by which the solid metals' calculated surface energies exceed their liquids' measured surface tensions), and were 0.76 J/m² too high on average, most of all on nitrides, SiC and diamond, and their differences were worse than predicting none (1.04 against 0.54 J/m²). The dipole is unchecked. Where two metals' barriers were calculated to differ by 0.65 eV or more, the measured difference was typically a third of that, so a ranking of metals is the calculation's, and may not hold in real contacts. The 25 electron barriers that were calculated at 0.6 eV or less, with 1.5 eV or more for holes, were 0.5 eV too low on average. About a fifth of the library was added after this comparison: most of its magnets, ordered alloys and semimetals, every crystal of over 24 atoms, and those with Pr, Nd or a noble gas. Eleven electron barriers with those metals, seven of them Cr's, were then 0.77 eV off, or 0.43 without Cr on BN, which was 2.2 eV too low. Three more were stopped unfinished.", "properties": {"electron barrier": {"bar": "missed, with an error in a change of substrate of 0.63 eV, against a bar of 0.40 and 1.31 for predicting no change", "least_change_taken_as_resolved": "0.65 eV"}, "hole barrier": {"bar": "missed, with an error in a change of substrate of 0.80 eV, against a bar of 0.40 and 1.71 for predicting no change", "least_change_taken_as_resolved": "0.8 eV"}}, "failed": {"a barrier's change between two metals on one substrate": "an error of 0.44 eV, against a bar of 0.40 and 0.38 for predicting no change", "work of separation": "an error in a change of 1.04 J/m², against a bar of 0.45 and 0.54 for predicting no change"}}, "known_limit": "Against measurements of liquid metals on crystals with a gap, this method's works of separation did worse than predicting no change. They are those of ideal, clean faces, and can be many times the measured ones, above all on diamond, SiC and nitrides.", "warnings": ["Nothing tests how far the two crystals would react in time, or whether this interface could be grown. Other faces, endings or oxygen contents can give very different values."], "caution": "Some of these results are doubtful; see the notes after them.", "substrate": {"formula": "PdSe2", "space_group": "Pbca", "lattice_lengths_A": [5.777, 5.901, 7.745], "face": "(001)", "cells_in_the_ending": 1, "outer_planes_before_relaxing": "Se₂, Pd₂ at 0.7 Å, Se₂ at 1.4 Å", "on_the_relaxed_bare_face": "each element's outermost atom lies at a depth of 0.0 Å for Se and 0.8 Å for Pd", "hse06_gap_eV": 0.6, "r2scan_rvv10_gap_without_spin_orbit_coupling_eV": 0.07, "spin_orbit_coupling_included": true, "bare_ionisation_energy_eV": 5.09, "bare_electron_affinity_eV": 4.49}, "film": {"formula": "WSi2", "space_group": "I4/mmm", "lattice_lengths_A": [3.204, 3.204, 7.795], "face": "(001)", "cells_in_the_ending": 1, "outer_planes_before_relaxing": "Si, W at 1.3 Å, Si at 2.6 Å", "on_the_relaxed_bare_face": "each element's outermost atom lies at a depth of 0.0 Å for Si and 1.2 Å for W", "note": "The lattice lengths are the unstrained crystal's, and the bare levels the strained film's.", "bare_work_function_eV": 4.59}, "fit": "13 cells of WSi₂(001) on 4 of PdSe₂(001), with [2-30] along [100], in 136.4 Å² and 261 atoms; the film is strained by +2.2% and +0.0% in the plane and −0.2% along its normal", "values": {"electron_barrier_eV": 0.25, "hole_barrier_eV": 0.35, "work_of_separation_J_per_m2": 1.44, "shortest_distance_across_A": 2.27, "interface_dipole_eV": -0.15}, "standard_errors": {"electron_barrier_eV": 0.2, "hole_barrier_eV": 0.2, "interface_dipole_eV": 0.2}, "definitions": {"electron_barrier_eV": "The substrate's conduction edge less the Fermi level.", "hole_barrier_eV": "The Fermi level less the substrate's valence edge.", "work_of_separation_J_per_m2": "The energy to part the interface into two relaxed slabs, with the film still strained.", "shortest_distance_across_A": "The shortest distance between an atom of the substrate and one of the film.", "interface_dipole_eV": "How far joining raises the film's levels against the substrate's, from where a common vacuum level puts them.", "standard_errors": "Rough allowances for tied endings, a field in a slab, charge in r²SCAN's bands or a semimetal's gap on the k-mesh. They aren't statistical, and leave out the method's own error."}, "search": ["the learned potential PET-MAD, with D3's dispersion, relaxed 32 placings, and has a work of separation of 1.45 J/m² for this one", "PdSe₂ ends, before relaxing and in one cell of its face, in Se₂, Pd₂ at 0.7 Å, Se₂ at 1.4 Å", "WSi₂ ends, before relaxing and in one cell of its face, in Si, W at 1.3 Å, Si at 2.6 Å"], "other_endings": [], "bonding": "shortest distance across 2.27 Å (Si–Se, the film's atom first); contacts within 1.17 times their covalent radii and 0.7 Å of both atoms' shortest: Si–Se 8.1 per nm² at 2.27–2.64 Å, Si–Pd 5.1 per nm² at 2.27–2.36 Å, W–Pd 0.7 per nm² at 2.90 Å", "structure": {"cell_A": [[11.554, 0.0, 0.0], [0.0, 11.802, 0.0], [0.0, 0.0, 48.0]], "symbols": "Se Se Pd Pd Se Se Se Se Pd Pd Se Se Se Se Pd Pd Se Se Se Se Pd Pd Se Se Se Se Pd Pd Se Se Se Se Pd Pd Se Se Se Se Pd Pd Se Se Se Se Pd Pd Se Se Se Se Pd Pd Se Se Se Se Pd Pd Se Se Se Se Pd Pd Se Se Se Se Pd Pd Se Se Se Se Pd Pd Se Se Se Se Pd Pd Se Se Se Se Pd Pd Se Se Se Se Pd Pd Se Se Se Se Pd Pd Se Se Se Se Pd Pd Se Se Se Se Pd Pd Se Se Se Se Pd Pd Se Se Se Se Pd Pd Se Se Se Se Pd Pd Se Se Se Se Pd Pd Se Se Se Se Pd Pd Se Se Si W Si Si W Si Si W Si Si W Si Si W Si Si W Si Si W Si Si W Si Si W Si Si W Si Si W Si Si W Si Si W Si Si W Si Si W Si Si W Si Si W Si Si W Si Si W Si Si W Si Si W Si Si W Si Si W Si Si W Si Si W Si Si W Si Si W Si Si W Si Si W Si Si W Si Si W Si Si W Si Si W Si Si W Si Si W Si Si W Si Si W Si Si W Si Si W Si", "substrate_atoms": 144, "positions_from_the_learned_potential_A": [[5.14, 5.23, 7.4], [3.53, 2.28, 7.4], [2.92, 0.04, 8.19], [11.53, 2.99, 8.19], [0.64, 0.72, 8.85], [2.25, 3.67, 8.85], [3.53, 0.69, 11.21], [5.13, 3.64, 11.21], [0.0, 0.0, 11.92], [2.89, 2.95, 11.92], [2.24, 5.2, 12.64], [0.65, 2.25, 12.64], [5.13, 5.2, 15.07], [3.53, 2.25, 15.07], [2.89, 0.0, 15.79], [0.0, 2.95, 15.79], [0.65, 0.7, 16.51], [2.24, 3.65, 16.51], [3.53, 0.7, 18.94], [5.13, 3.65, 18.94], [0.0, 0.0, 19.66], [2.89, 2.95, 19.66], [2.24, 5.2, 20.38], [0.65, 2.25, 20.38], [5.13, 5.2, 22.81], [3.53, 2.25, 22.81], [2.89, 0.0, 23.54], [0.0, 2.95, 23.54], [0.61, 0.69, 24.26], [2.22, 3.63, 24.24], [3.43, 0.38, 26.26], [5.13, 3.28, 26.33], [0.35, 11.33, 29.01], [2.84, 2.64, 27.01], [2.4, 4.71, 28.23], [0.71, 1.78, 27.79], [5.14, 11.13, 7.4], [3.53, 8.18, 7.4], [2.92, 5.94, 8.19], [11.53, 8.89, 8.19], [0.64, 6.62, 8.85], [2.25, 9.57, 8.85], [3.53, 6.59, 11.21], [5.13, 9.54, 11.21], [0.0, 5.9, 11.92], [2.89, 8.85, 11.92], [2.24, 11.1, 12.64], [0.65, 8.15, 12.64], [5.13, 11.1, 15.07], [3.53, 8.15, 15.07], [2.89, 5.9, 15.79], [0.0, 8.85, 15.79], [0.65, 6.6, 16.51], [2.24, 9.55, 16.51], [3.53, 6.6, 18.94], [5.13, 9.55, 18.94], [0.0, 5.9, 19.66], [2.89, 8.85, 19.66], [2.24, 11.1, 20.38], [0.65, 8.15, 20.38], [5.13, 11.1, 22.81], [3.53, 8.15, 22.81], [2.89, 5.9, 23.54], [0.0, 8.85, 23.54], [0.6, 6.59, 24.27], [2.22, 9.53, 24.25], [3.44, 6.33, 26.06], [5.35, 9.29, 26.09], [0.04, 5.6, 28.05], [3.21, 8.54, 27.06], [2.71, 10.76, 28.18], [1.05, 7.91, 28.1], [10.92, 5.23, 7.4], [9.3, 2.28, 7.4], [8.69, 0.04, 8.19], [5.75, 2.99, 8.19], [6.42, 0.72, 8.85], [8.03, 3.67, 8.85], [9.31, 0.69, 11.21], [10.91, 3.64, 11.21], [5.78, 0.0, 11.92], [8.67, 2.95, 11.92], [8.02, 5.2, 12.64], [6.42, 2.25, 12.64], [10.91, 5.2, 15.07], [9.31, 2.25, 15.07], [8.67, 0.0, 15.79], [5.78, 2.95, 15.79], [6.42, 0.7, 16.51], [8.02, 3.65, 16.51], [9.31, 0.7, 18.94], [10.91, 3.65, 18.94], [5.78, 0.0, 19.66], [8.67, 2.95, 19.66], [8.02, 5.2, 20.38], [6.42, 2.25, 20.38], [10.91, 5.2, 22.81], [9.31, 2.25, 22.81], [8.67, 0.0, 23.54], [5.78, 2.95, 23.54], [6.44, 0.69, 24.22], [8.05, 3.64, 24.27], [9.11, 0.31, 26.7], [10.46, 3.36, 27.85], [5.7, 11.5, 27.01], [8.71, 1.55, 28.96], [7.68, 4.88, 28.0], [6.22, 1.86, 28.14], [10.92, 11.13, 7.4], [9.3, 8.18, 7.4], [8.69, 5.94, 8.19], [5.75, 8.89, 8.19], [6.42, 6.62, 8.85], [8.03, 9.57, 8.85], [9.31, 6.59, 11.21], [10.91, 9.54, 11.21], [5.78, 5.9, 11.92], [8.67, 8.85, 11.92], [8.02, 11.1, 12.64], [6.42, 8.15, 12.64], [10.91, 11.1, 15.07], [9.31, 8.15, 15.07], [8.67, 5.9, 15.79], [5.78, 8.85, 15.79], [6.42, 6.6, 16.51], [8.02, 9.55, 16.51], [9.31, 6.6, 18.94], [10.91, 9.55, 18.94], [5.78, 5.9, 19.66], [8.67, 8.85, 19.66], [8.02, 11.1, 20.38], [6.42, 8.15, 20.38], [10.91, 11.1, 22.81], [9.31, 8.15, 22.81], [8.67, 5.9, 23.54], [5.78, 8.85, 23.54], [6.45, 6.57, 24.25], [8.06, 9.54, 24.26], [9.33, 6.62, 27.54], [10.54, 10.29, 27.11], [5.58, 5.58, 26.98], [9.42, 8.78, 28.93], [7.18, 10.2, 28.49], [5.17, 7.45, 28.54], [7.08, 4.69, 40.6], [7.52, 2.42, 39.35], [7.08, 4.69, 38.09], [7.52, 2.42, 36.8], [7.08, 4.7, 35.52], [7.53, 2.42, 34.21], [7.09, 4.67, 32.93], [7.55, 2.44, 31.64], [7.14, 4.74, 30.38], [11.53, 5.6, 40.6], [0.41, 3.33, 39.35], [11.52, 5.6, 38.09], [0.41, 3.33, 36.8], [11.52, 5.6, 35.52], [0.42, 3.32, 34.24], [11.52, 5.61, 32.96], [0.43, 3.37, 31.72], [11.52, 5.58, 30.44], [8.86, 7.42, 40.6], [9.3, 5.15, 39.35], [8.86, 7.42, 38.09], [9.3, 5.15, 36.8], [8.85, 7.42, 35.52], [9.3, 5.14, 34.24], [8.84, 7.4, 32.96], [9.31, 5.14, 31.72], [8.78, 7.25, 30.49], [4.42, 6.51, 40.6], [4.86, 4.24, 39.35], [4.41, 6.51, 38.09], [4.86, 4.24, 36.8], [4.41, 6.51, 35.52], [4.86, 4.24, 34.22], [4.4, 6.51, 32.95], [4.87, 4.25, 31.64], [4.33, 6.46, 30.45], [1.75, 8.33, 40.6], [2.19, 6.06, 39.35], [1.75, 8.32, 38.09], [2.19, 6.06, 36.8], [1.74, 8.33, 35.52], [2.19, 6.06, 34.23], [1.72, 8.35, 32.93], [2.18, 6.07, 31.72], [1.69, 8.26, 30.37], [10.64, 10.14, 40.6], [11.08, 7.87, 39.35], [10.64, 10.14, 38.09], [11.08, 7.87, 36.8], [10.63, 10.14, 35.52], [11.08, 7.88, 34.23], [10.63, 10.15, 32.92], [11.04, 7.85, 31.68], [10.61, 10.1, 30.44], [7.97, 0.15, 40.6], [8.41, 9.69, 39.35], [7.97, 0.15, 38.09], [8.41, 9.69, 36.8], [7.97, 0.16, 35.52], [8.4, 9.69, 34.23], [8.0, 0.15, 32.88], [8.4, 9.63, 31.7], [7.86, 11.72, 30.33], [6.19, 9.23, 40.6], [6.63, 6.96, 39.35], [6.19, 9.23, 38.09], [6.63, 6.96, 36.8], [6.19, 9.23, 35.52], [6.63, 6.96, 34.23], [6.18, 9.24, 32.94], [6.59, 6.96, 31.68], [6.15, 9.24, 30.4], [3.53, 11.05, 40.6], [3.97, 8.78, 39.35], [3.53, 11.05, 38.09], [3.97, 8.78, 36.8], [3.52, 11.05, 35.52], [3.96, 8.79, 34.22], [3.5, 11.05, 32.94], [3.95, 8.79, 31.68], [3.54, 11.07, 30.43], [0.86, 1.06, 40.6], [1.3, 10.59, 39.35], [0.86, 1.06, 38.09], [1.3, 10.6, 36.8], [0.86, 1.06, 35.52], [1.3, 10.6, 34.22], [0.86, 1.05, 32.88], [1.31, 10.58, 31.66], [1.01, 1.37, 30.3], [9.75, 2.88, 40.6], [10.19, 0.61, 39.35], [9.75, 2.88, 38.09], [10.19, 0.61, 36.8], [9.74, 2.88, 35.52], [10.19, 0.61, 34.2], [9.76, 2.85, 32.92], [10.21, 0.61, 31.59], [9.86, 3.02, 30.39], [5.3, 1.97, 40.6], [5.75, 11.5, 39.35], [5.3, 1.97, 38.09], [5.75, 11.5, 36.8], [5.3, 1.97, 35.52], [5.75, 11.51, 34.22], [5.34, 1.98, 32.92], [5.73, 11.5, 31.7], [5.33, 1.96, 30.39], [2.64, 3.79, 40.6], [3.08, 1.52, 39.35], [2.64, 3.78, 38.09], [3.08, 1.52, 36.8], [2.63, 3.79, 35.52], [3.08, 1.52, 34.22], [2.66, 3.79, 32.94], [3.12, 1.54, 31.64], [2.62, 3.82, 30.4]], "relaxed_positions_A": [[5.14, 5.23, 7.4], [3.53, 2.28, 7.4], [2.92, 0.04, 8.19], [11.53, 2.99, 8.19], [0.64, 0.72, 8.85], [2.25, 3.67, 8.85], [3.53, 0.69, 11.21], [5.13, 3.64, 11.21], [0.0, 0.0, 11.92], [2.89, 2.95, 11.92], [2.24, 5.2, 12.64], [0.65, 2.25, 12.64], [5.13, 5.2, 15.07], [3.53, 2.25, 15.07], [2.89, 0.0, 15.79], [0.0, 2.95, 15.79], [0.65, 0.7, 16.51], [2.24, 3.65, 16.51], [3.53, 0.7, 18.94], [5.13, 3.65, 18.94], [0.0, 0.0, 19.66], [2.89, 2.95, 19.66], [2.24, 5.2, 20.38], [0.65, 2.25, 20.38], [5.13, 5.2, 22.81], [3.53, 2.25, 22.81], [2.89, 0.0, 23.54], [0.0, 2.95, 23.54], [0.62, 0.7, 24.27], [2.21, 3.64, 24.26], [3.49, 0.42, 26.23], [5.14, 3.34, 26.33], [0.25, 11.44, 29.11], [2.9, 2.66, 27.01], [2.47, 4.73, 28.21], [0.77, 1.8, 27.77], [5.14, 11.13, 7.4], [3.53, 8.18, 7.4], [2.92, 5.94, 8.19], [11.53, 8.89, 8.19], [0.64, 6.62, 8.85], [2.25, 9.57, 8.85], [3.53, 6.59, 11.21], [5.13, 9.54, 11.21], [0.0, 5.9, 11.92], [2.89, 8.85, 11.92], [2.24, 11.1, 12.64], [0.65, 8.15, 12.64], [5.13, 11.1, 15.07], [3.53, 8.15, 15.07], [2.89, 5.9, 15.79], [0.0, 8.85, 15.79], [0.65, 6.6, 16.51], [2.24, 9.55, 16.51], [3.53, 6.6, 18.94], [5.13, 9.55, 18.94], [0.0, 5.9, 19.66], [2.89, 8.85, 19.66], [2.24, 11.1, 20.38], [0.65, 8.15, 20.38], [5.13, 11.1, 22.81], [3.53, 8.15, 22.81], [2.89, 5.9, 23.54], [0.0, 8.85, 23.54], [0.61, 6.6, 24.28], [2.22, 9.53, 24.26], [3.54, 6.48, 26.1], [5.32, 9.3, 26.2], [0.1, 5.6, 28.06], [3.16, 8.65, 27.13], [2.68, 10.84, 28.23], [1.05, 7.94, 28.12], [10.92, 5.23, 7.4], [9.3, 2.28, 7.4], [8.69, 0.04, 8.19], [5.75, 2.99, 8.19], [6.42, 0.72, 8.85], [8.03, 3.67, 8.85], [9.31, 0.69, 11.21], [10.91, 3.64, 11.21], [5.78, 0.0, 11.92], [8.67, 2.95, 11.92], [8.02, 5.2, 12.64], [6.42, 2.25, 12.64], [10.91, 5.2, 15.07], [9.31, 2.25, 15.07], [8.67, 0.0, 15.79], [5.78, 2.95, 15.79], [6.42, 0.7, 16.51], [8.02, 3.65, 16.51], [9.31, 0.7, 18.94], [10.91, 3.65, 18.94], [5.78, 0.0, 19.66], [8.67, 2.95, 19.66], [8.02, 5.2, 20.38], [6.42, 2.25, 20.38], [10.91, 5.2, 22.81], [9.31, 2.25, 22.81], [8.67, 0.0, 23.54], [5.78, 2.95, 23.54], [6.45, 0.68, 24.25], [8.05, 3.65, 24.28], [9.19, 0.37, 26.76], [10.5, 3.39, 27.79], [5.7, 11.53, 27.06], [8.82, 1.56, 29.04], [7.71, 4.82, 28.03], [6.23, 1.9, 28.16], [10.92, 11.13, 7.4], [9.3, 8.18, 7.4], [8.69, 5.94, 8.19], [5.75, 8.89, 8.19], [6.42, 6.62, 8.85], [8.03, 9.57, 8.85], [9.31, 6.59, 11.21], [10.91, 9.54, 11.21], [5.78, 5.9, 11.92], [8.67, 8.85, 11.92], [8.02, 11.1, 12.64], [6.42, 8.15, 12.64], [10.91, 11.1, 15.07], [9.31, 8.15, 15.07], [8.67, 5.9, 15.79], [5.78, 8.85, 15.79], [6.42, 6.6, 16.51], [8.02, 9.55, 16.51], [9.31, 6.6, 18.94], [10.91, 9.55, 18.94], [5.78, 5.9, 19.66], [8.67, 8.85, 19.66], [8.02, 11.1, 20.38], [6.42, 8.15, 20.38], [10.91, 11.1, 22.81], [9.31, 8.15, 22.81], [8.67, 5.9, 23.54], [5.78, 8.85, 23.54], [6.45, 6.59, 24.27], [8.05, 9.55, 24.26], [9.39, 6.64, 27.59], [10.56, 10.27, 27.14], [5.64, 5.62, 27.04], [9.37, 8.82, 28.95], [7.21, 10.25, 28.52], [5.44, 7.37, 28.76], [7.07, 4.7, 40.63], [7.51, 2.43, 39.38], [7.07, 4.7, 38.12], [7.51, 2.43, 36.82], [7.07, 4.7, 35.54], [7.52, 2.43, 34.23], [7.07, 4.67, 32.94], [7.55, 2.44, 31.65], [7.15, 4.71, 30.38], [11.52, 5.61, 40.63], [0.4, 3.34, 39.38], [11.51, 5.61, 38.12], [0.4, 3.34, 36.82], [11.51, 5.61, 35.54], [0.41, 3.33, 34.26], [11.5, 5.64, 32.98], [0.45, 3.38, 31.74], [11.49, 5.58, 30.41], [8.85, 7.42, 40.63], [9.29, 5.15, 39.38], [8.85, 7.42, 38.12], [9.29, 5.15, 36.82], [8.84, 7.42, 35.54], [9.29, 5.15, 34.26], [8.8, 7.41, 32.95], [9.31, 5.14, 31.71], [8.79, 7.21, 30.45], [4.41, 6.51, 40.63], [4.85, 4.25, 39.38], [4.4, 6.51, 38.12], [4.85, 4.25, 36.82], [4.4, 6.52, 35.54], [4.85, 4.25, 34.23], [4.37, 6.53, 32.95], [4.85, 4.22, 31.64], [4.27, 6.41, 30.45], [1.74, 8.33, 40.63], [2.18, 6.06, 39.38], [1.74, 8.33, 38.12], [2.18, 6.06, 36.82], [1.73, 8.33, 35.54], [2.18, 6.07, 34.26], [1.7, 8.35, 32.96], [2.14, 6.08, 31.72], [1.64, 8.25, 30.39], [10.63, 10.15, 40.63], [11.07, 7.88, 39.38], [10.63, 10.14, 38.12], [11.07, 7.88, 36.82], [10.62, 10.15, 35.54], [11.06, 7.88, 34.25], [10.61, 10.16, 32.94], [11.03, 7.89, 31.71], [10.58, 10.08, 30.48], [7.96, 0.16, 40.63], [8.4, 9.69, 39.38], [7.96, 0.16, 38.12], [8.4, 9.69, 36.82], [7.96, 0.16, 35.54], [8.39, 9.7, 34.25], [7.99, 0.13, 32.91], [8.37, 9.63, 31.7], [7.84, 11.73, 30.34], [6.18, 9.24, 40.63], [6.62, 6.97, 39.38], [6.18, 9.24, 38.12], [6.62, 6.97, 36.82], [6.18, 9.24, 35.54], [6.61, 6.96, 34.23], [6.16, 9.26, 32.95], [6.56, 6.96, 31.62], [6.11, 9.3, 30.41], [3.52, 11.05, 40.63], [3.96, 8.78, 39.38], [3.52, 11.05, 38.12], [3.96, 8.78, 36.82], [3.51, 11.06, 35.54], [3.95, 8.79, 34.24], [3.48, 11.06, 32.96], [3.93, 8.81, 31.68], [3.52, 11.11, 30.43], [0.85, 1.07, 40.63], [1.29, 10.6, 39.38], [0.85, 1.07, 38.12], [1.29, 10.6, 36.82], [0.85, 1.07, 35.54], [1.29, 10.6, 34.24], [0.84, 1.06, 32.88], [1.31, 10.57, 31.66], [1.04, 1.5, 30.24], [9.74, 2.88, 40.63], [10.18, 0.61, 39.38], [9.74, 2.88, 38.12], [10.18, 0.61, 36.82], [9.73, 2.89, 35.54], [10.19, 0.62, 34.22], [9.76, 2.85, 32.92], [10.18, 0.61, 31.58], [9.93, 3.12, 30.35], [5.29, 1.98, 40.63], [5.74, 11.51, 39.38], [5.29, 1.97, 38.12], [5.74, 11.51, 36.82], [5.29, 1.98, 35.54], [5.74, 11.51, 34.25], [5.35, 1.98, 32.94], [5.73, 11.54, 31.72], [5.34, 2.0, 30.38], [2.63, 3.79, 40.63], [3.07, 1.52, 39.38], [2.63, 3.79, 38.12], [3.07, 1.52, 36.82], [2.62, 3.79, 35.54], [3.07, 1.53, 34.24], [2.66, 3.8, 32.96], [3.12, 1.53, 31.64], [2.57, 3.81, 30.39]], "largest_force_eV_per_A": 0.047}, "notes_on_the_results": {"warnings": ["The Fermi level has reached r²SCAN's own valence band, whose carriers hold it back, so the barriers are less sure. The edges are read just behind the relaxed atoms.", "The joined cell has rearranged, moving an atom of Pd in PdSe₂ by 2.1 Å, and another search could end elsewhere.", "The comparison with measurements had no search of the whole zone, and took every spin–orbit shift from r²SCAN, so it doesn't test how the edges of PdSe₂ are found here."]}, "run_times": ["structure search with the learned potential PET-MAD and D3 (261 atoms): 669 s on 16 vCPUs (AMD EPYC).", "r²SCAN+rVV10 potentials and edges of a bulk crystal in our DFT code (12 atoms): 7 s on 16 vCPUs (AMD EPYC).", "HSE06 band edges of a bulk crystal in our DFT code (12 atoms): 19 s on 16 vCPUs (AMD EPYC).", "r²SCAN+rVV10 relaxation of a slab in our DFT code, 3 runs (117 to 261 atoms): 223 to 3,980 s each on 16 vCPUs (Intel Xeon).", "r²SCAN+rVV10 single point of a slab in our DFT code (261 atoms): 936 s on 60 vCPUs (Intel Xeon).", "r²SCAN+rVV10 single point of a slab in our DFT code, 2 runs (117 to 144 atoms): 80 to 671 s each on 16 vCPUs (Intel Xeon).", "HSE06 band edges of PdSe₂, at listed points and over the zone, in our DFT code (12 atoms): 21 s on 16 vCPUs (AMD EPYC).", "HSE06 band edges of PdSe₂ over the zone, without and with spin–orbit coupling, each started from r²SCAN, in our DFT code (12 atoms): 339 s on 16 vCPUs (Intel Xeon)."]}